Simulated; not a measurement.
{"formula": "ZnRu2O6", "space_group": "P4_2/mnm", "property": "magnetic ground state among collinear orders", "method": {"name": "r²SCAN", "program": "dft", "known_error": "On insulators without a U in our tests, it told rightly whether a magnet has a net moment or is an antiferromagnet in 124 of 135, missed measured ordered moments by 0.4 μB on average, and gave an order to 9 of 22 that really have none. Its competing phases and elements may have used one too. Put on one zero, their energies agreed within 0.13 meV per atom in nine of ten, but about one magnetic run in fifty ended in another state."}, "notes": ["The moments are spins alone, and a site's is that within a sphere whose radius is about 0.4 of its atom's shortest bond. That holds only a third to three quarters of a 4d or 5d ion's spin.", "A label such as O2 counts that element's sites, in the structure's order."], "caution": "Some of these results are doubtful; see the notes after them.", "structure": {"cell": {"a": 4.592, "c": 9.074}, "sites": [["Zn", "2a", 0, 0, 0], ["Ru", "4e", 0, 0, 0.3296], ["O", "4f", 0.3165, 0.3165, 0], ["O", "8j", 0.2983, 0.2983, 0.3247]], "relaxed_in": "r²SCAN", "starting_structure": "a guess, made by putting other elements into another crystal's structure, and relaxing or resizing it with learned potentials"}, "values": {"magnetic_order": "antiferromagnetic", "kind_of_order_is_decided_in_this_method": true, "net_moment_μB_per_formula_unit": 0.0, "site_moments_μB": {"Ru": [1.25, -1.25], "O2": [0.07, -0.07]}, "list_of_orders": [{"order": "the ground state's order (spins opposed in all of the Ru–Ru pairs at 3.10 Å, all at 3.53 Å and all at 6.05 Å)", "energy_meV_per_magnetic_atom": -124}, {"order": "spins opposed in none of the Ru–Ru pairs at 3.10 Å, all at 3.53 Å and none at 6.05 Å", "energy_meV_per_magnetic_atom": -75}, {"order": "spins opposed in all of the Ru–Ru pairs at 3.10 Å, half at 3.53 Å and all at 6.05 Å", "energy_meV_per_magnetic_atom": -42}, {"order": "spins opposed in all of the Ru–Ru pairs at 3.10 Å, half at 3.53 Å and none at 6.05 Å", "energy_meV_per_magnetic_atom": -31}, {"order": "no moments", "energy_meV_per_magnetic_atom": 0}]}, "ground_state": {"method": "r²SCAN", "program": "dft", "energy_above_hull_meV_per_atom": 0}, "notes_on_the_results": {"notes": ["By their coarse meshes of k-points, the list's energies can be several meV off.", "Spins are opposed in all of the Ru–Ru pairs at 3.09 Å and in all at 3.55 Å. The spins form alternating (001) layers, 1.4 to 3.1 Å apart.", "This is the lowest state found from 17 collinear starts. The list's distances and energies, per Ru, are from rougher runs with fewer k-points, on the structure relaxed from parallel spins. With the two compared states relaxed and with the full k-points, this state lies 167 meV per Ru below the state without moments. The list leaves out further states, from −31 up.", "Without a U, the gap in r²SCAN of a compound with moments on an open d shell can be several times too narrow.", "The ground state leaves out spin–orbit coupling, which is strong on Ru, and can change or remove the moments, and with them the order and any gap."]}}